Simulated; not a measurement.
{"reaction": "MoOF4 + CH3OH → Mo(CH3O)(OH)F4", "what": "Addition in the gas: the H–CH3O bond of CH3OH adds across Mo=O, with CH3O going to Mo.", "about": "One reaction of two uncharged molecules in the gas. The first is a precursor for atomic layer or chemical vapour deposition, a fragment of one or the product of its earlier exchanges, and the other a co-reactant, etchant, by-product or radical that it may meet. Such reactions run where doses overlap, and are only analogues of those on a surface. The reaction was listed by rule, so the same pair may react faster in another way, and its molecules may never have been made. Each is taken as a monomer, though some, such as BH3 and many of Al's, dimerise. Formulas show which atoms are joined, and no multiple bonds.", "method": {"program": "PySCF 2.15.1, in Gaussian basis sets with density fitting. Elements beyond Kr have scalar-relativistic core potentials, and lighter ones no relativity.", "search": "The learned potential OrbMol-v2 searched each molecule's shapes, conformers and spins. It sought the path from random guesses with the bonds half made, and by drawing the free molecules together, and followed each saddle down on both sides. Isomers of one complex are taken to interconvert freely.", "structures": "The lowest few forms of each molecule and the lowest path's saddles were relaxed in ωB97X-D3(BJ), in def2-TZVP with def2-SVP on C and H. So were that path's intermediates, and the reactants' complex and the deepest one where the potential binds them by over 34 kJ/mol, in one whole spin. That functional also gave the harmonic vibrations (by finite differences), the dipoles, the Mayer bond orders and the Hirshfeld charges, whose free atoms are spherical, spin-restricted Hartree–Fock ones. A structure that is marked as repeated is ωB97X-V's instead, as are its vibrations.", "energies": "Single points on those structures in def2-TZVPD, with no counterpoise correction. ωB97M-V is the main method, and each molecule has the spin that is lowest in it. Open shells are unrestricted, and so is a singlet saddle, pair's complex or molecule with a partly filled d shell, where ωB97X-D3(BJ) finds that lower. Those states were tested for stability only in that functional, from which the others start. The d⁰ molecules of Cr, Ru and Os were tested too, unless a doubt says otherwise, but are taken as open shells only where all four functionals prefer that by 8 kJ/mol or more, since exact exchange favours it. Other singlet molecules are restricted and untested. r²SCAN has no exact exchange, and usually puts barriers too low. Spin–orbit coupling is left out, but for the levels of free O, OH and halogen atoms, which are from separate first-order PBE0 runs in our DFT code.", "CCSD(T)": "On restricted Hartree–Fock orbitals with a frozen core, in def2-TZVPP, plus MP2's change on going to def2-QZVPP. It isn't extrapolated to a complete basis. Transition metals' outer s and p shells, and the d shells of Ga to Br and In to I, are correlated in these valence bases with no counterpoise correction, which overbinds their saddles and complexes (by up to 26 kJ/mol, or 39%, in a few tests in MP2).", "thermal_terms": "Ideal gases at 1 bar, of rigid rotors with unscaled harmonic vibrations, each in one conformer. The entropy of modes under about 100 cm⁻¹ is damped by Grimme's formula. All the methods share these terms.", "rates": "Transition-state theory from the free reactants over each saddle, with Eckart's tunnelling. That is in series with their meeting, as hard spheres 5 Å across, and with the products' parting, by detailed balance with such a meeting (or for a single product, with its falling apart at kT/h). They're forward rates, in the limit of high pressure, with any complex in a steady state. An error of 10 kJ/mol changes one eightfold at 300 °C. The shared entropies' error can be tenfold too, and isn't in the spread."}, "known_errors": ["Against measurements on small molecules, ωB97M-V missed three of our five marks. Its reaction enthalpies are off by 7 kJ/mol on average (8%) in 27 cases with no transition metal, which passed, and by 20 (24%) in 14 with one, which missed. Its 16 rates of abstraction are off threefold on average, which passed. Its 12 other rates are off twentyfold, and their changes between like cases by 106%, which missed. The worst are its only two of transition metals: Ti(NMe2)4 with NH3 is ten million times too slow, for no known reason, and Fe(CO)4 with H2, which changes spin, 20,000 times too fast. Its 20 activation energies are off by 7 kJ/mol (42%), which missed. In that order CCSD(T), which lacks that Ti case, is off by 6%, 16%, elevenfold, eightfold and 21%. Four more cases have no calculated rate. Nearly all the rates are of silanes and germanes, and none is of Mo, W, Ru, Rh or Ir, nor of an exchange between centres, a silylation, an addition to an oxo or a transfer of O.", "In 47 random cases with a rate, most of them small, a separate search from other random starts gave one over ten times higher in 1 (2%), by 300,000 times, and over ten times lower in 2.", "DFT refines only the potential's lowest saddle for a stage, unless that fails. "], "molecules": {"MoOF4": {"spin": "singlet", "charges_e": ["Mo +1.13"], "dipole_D": 0.24, "symmetry_number": 4}, "CH3OH": {"spin": "singlet", "reacting_bonds": ["H–O 0.96 Å, order 0.98"], "dipole_D": 1.78, "symmetry_number": 1}, "Mo(CH3O)(OH)F4": {"spin": "singlet", "reacting_bonds": ["Mo–O 1.80 Å, order 1.16", "H–O 0.97 Å, order 0.94"], "charges_e": ["Mo +1.07"], "dipole_D": 2.95, "symmetry_number": 1}}, "the_parted_bond_in_the_product": "H–O 4.14 Å, order 0.00", "reaction_enthalpy_at_298_K_kJ_mol": {"ωB97M-V": 6.6, "PW6B95-D3(BJ)": -2.9, "PBE0-D3(BJ)": -3.1, "r²SCAN-D4": -24.8, "CCSD(T)": 16.6, "range": "41.4 kJ/mol, 383% of their mean size", "signs": "differ"}, "of_which_zero_point_kJ_mol": 3.5, "reaction_entropy_at_298_K_J_mol_K": -148.8, "ωB97M-V_reaction_free_energy_at_1_bar_kJ_mol": {"100 °C": 62.5, "200 °C": 77.7, "300 °C": 92.5, "400 °C": 107.2}, "paths": [{"whole_spin": "singlet", "tries": 192, "path": "The lowest found. A lower one may exist.", "stages": [{"repeated": "So it was repeated in ωB97X-V, which gave any structure and vibrations here. ", "saddle_between": "the reactants' complex and the product, by descents in DFT", "imaginary_mode_cm-1": "1383i", "enthalpy_over_the_free_reactants_at_298_K_kJ_mol": {"ωB97M-V": 85.1, "PW6B95-D3(BJ)": 78.0, "PBE0-D3(BJ)": 72.6, "r²SCAN-D4": 51.8, "CCSD(T)": 88.5, "range": "36.7 kJ/mol, 49% of their mean size", "signs": "agree"}, "of_which_zero_point_kJ_mol": -5.3, "entropy_at_298_K_J_mol_K": -159.8, "parting": ["H–O 1.28 Å, order 0.35"], "forming": ["Mo–O 2.03 Å, order 0.72", "H–O 1.17 Å, order 0.53"], "charge_on_the_first_reactants_atoms_e": -0.09, "structure_Å": "Mo 0.00 0.00 0.00; F -1.10 1.45 0.21; F 0.02 -0.63 -1.73; F 1.23 1.23 -0.60; F -1.51 -1.03 0.19; O 0.61 -0.18 1.63; C 2.17 -2.18 -0.86; H 2.81 -1.48 -1.41; H 2.79 -2.92 -0.33; H 1.50 -2.70 -1.57; O 1.39 -1.48 0.10; H 1.35 -1.02 1.29"}], "lowest_complexes_found": [{"what": "the reactants' complex", "enthalpy_over_the_free_reactants_at_298_K_kJ_mol": {"signs": "agree"}, "entropy_at_298_K_J_mol_K": -149.6, "parting": ["H–O 0.97 Å, order 0.92"], "forming": ["Mo–O 2.21 Å, order 0.41", "H–O 3.38 Å, order 0.00"], "charge_on_the_first_reactants_atoms_e": -0.23}]}], "rates": {"°C": [100, 200, 300, 400], "log10_rate_constant_cm3_per_molecule_and_s": {"ωB97M-V": [-26.1, -23.7, -22.1, -20.9], "PW6B95-D3(BJ)": [-25.1, -22.9, -21.4, -20.3], "PBE0-D3(BJ)": [-24.4, -22.3, -20.9, -19.9], "r²SCAN-D4": [-21.5, -20.0, -19.0, -18.3], "CCSD(T)": [-26.6, -24.1, -22.4, -21.2], "range": [5.1, 4.1, 3.4, 2.9]}, "ωB97M-V_log10_chance_per_collision": [-16.7, -14.4, -12.8, -11.6], "ωB97M-V_limited_at_300_°C_by": "a saddle", "ωB97M-V_tunnelling_factor_at_the_highest_saddle": [4.4, 2.3, 1.7, 1.5]}, "doubts": ["A single product has to lose its energy in collisions, so at a reactor's low pressure the rate can be far lower, or the product may fall apart in another way."], "run_times": ["search over shapes, conformers and spins, with the learned potential OrbMol-v2, 3 runs (6 to 12 atoms): 12 to 71 s each on 4 vCPUs (AMD EPYC).", "ωB97X-D3(BJ) relaxations and vibrations, and single points in four functionals, in PySCF, 2 runs (6 to 12 atoms): 175 to 2,331 s each on 8 vCPUs (AMD EPYC).", "ωB97X-D3(BJ) relaxations and vibrations, and single points in four functionals, in PySCF (6 atoms): 31 s on 4 vCPUs (AMD EPYC).", "search for a reaction's path, with the learned potential OrbMol-v2, 2 runs (12 atoms): 211 to 589 s each on 16 vCPUs (AMD EPYC).", "ωB97X-D3(BJ) saddle search and vibrations, and single points in four functionals, in PySCF (12 atoms): 1,735 s on 8 vCPUs (AMD EPYC).", "ωB97X-V saddle search and vibrations, and single points in four functionals, in PySCF (12 atoms): 1,893 s on 32 vCPUs (AMD EPYC).", "ωB97X-D3(BJ) relaxation of a complex, its vibrations, and single points in four functionals, in PySCF (12 atoms): 1,109 s on 8 vCPUs (AMD EPYC).", "CCSD(T) in a triple-zeta basis, and MP2 in that and a quadruple-zeta one, in PySCF, 2 runs (12 atoms): 2,605 to 2,674 s each on 16 vCPUs (AMD EPYC).", "CCSD(T) in a triple-zeta basis, and MP2 in that and a quadruple-zeta one, in PySCF (6 atoms): 485 s on 8 vCPUs (AMD EPYC).", "CCSD(T) in a triple-zeta basis, and MP2 in that and a quadruple-zeta one, in PySCF (6 atoms): 21 s on 4 vCPUs (AMD EPYC)."]}